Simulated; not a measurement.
{"formula": "Hf4Ni7Ge6", "space_group": "Im-3m", "property": "plasma frequency and Fermi velocity", "method": {"name": "r²SCAN", "program": "The DFT code and BoltzTraP2 26.3.1", "known_error": "In our tests on 28 metals, its plasma frequencies missed the measured ones by 13% in the median and were mostly too high, most of all in the magnets Fe and FeSn, at 1.7 and 2.6 times the measured."}, "notes": ["BoltzTraP2 interpolated the bands from 1540 irreducible k-points. The sums over the Fermi surface are at 300 K, without spin–orbit coupling. The plasma frequency is Drude's, unscreened. All electrons are taken to have one mean free path λ, which isn't calculated. Correlations that make electrons heavier are left out.", "These are the figures of the magnetic order that is given, and can change much with that order."], "caution": "The crystal's structure or ground state is in some doubt; see the notes after the results.", "values": {"plasma_frequency_eV": 2.42, "rms_fermi_velocity_1e5_m_per_s": 2.13, "resistivity_times_mean_free_path_1e-16_ohm_m2": 20.0, "spin_polarisation_of_current_percent": 31}, "structure": {"cell": {"a": 7.85}, "sites": [["Hf", "8c", 0.25, 0.25, 0.25], ["Ni", "2a", 0, 0, 0], ["Ni", "12d", 0.25, 0, 0.5], ["Ge", "12e", 0.3158, 0, 0]], "relaxed_in": "r²SCAN", "starting_structure": "a guess, made by putting other elements into another crystal's structure, and relaxing or resizing it with learned potentials"}, "ground_state": {"method": "r²SCAN", "program": "dft", "energy_above_hull_meV_per_atom": 68, "magnetic_order": "ferromagnetic"}, "notes_on_the_results": {"notes": ["The mean plasma frequency is 1.96 eV for the majority spin and 1.43 eV for the minority spin, which add in squares. In these sums the two spins have 0.28 and 0.42 states per eV and atom, with root-mean-square velocities of 2.71 and 1.62 × 10⁵ m/s. With one relaxation time, the current's spin polarisation is 31%, in favour of the majority spin.", "The remaining notes are on the crystal's structure and ground state.", "DFT often gives a metal weak moments that the real one lacks, so this one's may not be real."]}, "run_times": {"this_property": ["r²SCAN single point with band energies, 15 runs (17 atoms, 8×8×8 k-mesh, spin-polarised): from 25 s (bands at 47 k-points) to 2.9 min (bands at 320 k-points) on 16 vCPUs, summing to 23 min.", "BoltzTraP2, band interpolation and Boltzmann transport, 6 runs (17 atoms, 16 bands): from 4 s (20 irreducible k-points) to 82 s (1,540 irreducible k-points) on 4 vCPUs (AMD EPYC), summing to 2.3 min.", "Together these used 6.2 vCPU-hours."]}}